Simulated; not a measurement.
{"formula": "Zn3(AsO4)2", "space_group": "C2/c", "property": "effective masses", "method": {"name": "r²SCAN without spin–orbit coupling or phonons, as the bare bands' conductivity masses, averaged over each edge's carriers at 300 K", "program": "The DFT code and BoltzTraP2 26.3.1", "known_error": "We have no test on bands as narrow as its holes', whose masses depend strongly on the functional, and whose real carriers often hop as small polarons, while in our tests the electrons' masses of 12 semiconductors were 8% off HSE06's."}, "notes": ["A carrier's mass is the harmonic mean over directions.", "The distance to the next band is the least at one k-point, among the states within 0.1 eV of the edge.", "The remaining notes are on the crystal's structure and ground state.", "The gap in r²SCAN is typically 20 to 30% too narrow, by our tests."], "values": {"electron_mass_mₑ": 0.37, "electron_masses_by_direction_mₑ": {"along b": 0.35, "at 11° from a": 0.36, "at 11° from the normal to the ab plane": 0.4}, "electron_density_of_states_mass_mₑ": 0.36, "effective_density_of_conduction_states_at_300_K_per_cm3": 5.5e+18, "conduction_bottom_at": "Γ", "distance_to_the_next_conduction_band_eV": 0.93, "hole_mass_mₑ": 5.4, "hole_masses_by_direction_mₑ": {"along b": 3.6, "at 11° from [10−1]": 5.8, "at 21° from [101]": 9.7}, "hole_density_of_states_mass_mₑ": 5.6, "effective_density_of_valence_states_at_300_K_per_cm3": 3.3e+20, "valence_top_at": "Γ", "distance_to_the_next_valence_band_eV": 0.0}, "structure": {"cell": {"a": 8.408, "b": 5.918, "c": 14.674, "beta": 107.53}, "sites": [["Zn", "4e", 0, 0.2506, 0.25], ["Zn", "8f", 0.2552, 0.0646, 0.932], ["As", "8f", 0.1515, 0.0796, 0.6298], ["O", "8f", 0.0267, 0.0333, 0.3567], ["O", "8f", 0.1003, 0.319, 0.567], ["O", "8f", 0.2089, 0.3934, 0.2615], ["O", "8f", 0.2262, 0.1073, 0.0642]], "relaxed_in": "r²SCAN", "starting_structure": "a guess, made by putting other elements into another crystal's structure, and relaxing or resizing it with learned potentials"}, "ground_state": {"method": "r²SCAN", "program": "dft", "energy_above_hull_meV_per_atom": 0, "magnetic_order": "none"}, "run_times": {"this_property": ["r²SCAN single point with band energies, 6 runs (26 atoms, 24 k-points): from 12 s (bands at 44 k-points) to 48 s (bands at 320 k-points) on 16 vCPUs (AMD EPYC), summing to 2.8 min.", "BoltzTraP2, band interpolation and Boltzmann transport (26 atoms, 10 bands, 535 irreducible k-points): 20 s on 4 vCPUs (Intel Xeon).", "Together these used 45 vCPU-minutes."]}}